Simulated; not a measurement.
{"material": "Fm-3m SrS(100) on F-43m InP(100)", "family": "junctions of semiconductors and insulators", "design": {"substrate": "InP", "film": "SrS", "fit": 1}, "method": "One abrupt interface between two stoichiometric slabs in vacuum, at 0 K, with the film strained to the substrate. Indices are on the axes of each space group's standard setting. Each crystal was relaxed beforehand in r²SCAN+rVV10 in VASP. The learned potential PET-MAD ranked its faces and endings, and with D3 chose the arrangement, and but for magnetic metals and some other magnets set the film's thinning and inner displacements and each slab's far face, which DFT holds as they are. r²SCAN+rVV10 in our DFT code (PAW, 480 eV, dipole correction) relaxed up to 6 Å on each side of the interface, and the same atoms of each slab alone, for up to three pairs of endings. The values are those of the pair with the highest work of separation less the cost of its two cuts, which is the potential's less what the bare slabs gain in DFT. Band edges are those of the unstrained bulk crystals in HSE06, plus any spin–orbit shift from r²SCAN in VASP, lined up by the atoms' potentials in each slab's middle, and followed to the interface along any field there.", "check_against_measurements": {"summary": "The valence offsets were compared with published measurements on 103 pairs, whatever face was measured, and the conduction offsets on 40, many of them derived from measured gaps. They were 0.91 and 0.93 eV off (root mean square). Half of the valence offsets were within 0.38 eV, but 19 missed by over 1 eV, and the worst by 3.9 eV. Sorted afterwards, those with a face that is said to be made neutral by a partly filled plane, or with a warning of a field, did no better than predicting no change, and those with a gap of over 6 eV were about 1.2 eV off. The work and the dipole are unchecked. About a fifth of the library was added after this comparison: most of its magnets, ordered alloys and semimetals, every crystal of over 24 atoms, and those with Pr, Nd or a noble gas.", "properties": {"valence offset": {"bar": "missed, with a mean error in a change of 0.92 eV, against a bar of 0.35 and 1.76 for predicting no change", "least_change_taken_as_resolved": "0.95 eV"}, "conduction offset": {"bar": "missed, with a mean error in a change of 0.70 eV, against a bar of 0.35 and 1.42 for predicting no change", "least_change_taken_as_resolved": "0.95 eV"}}}, "known_limit": "Our DFT code often warns that a k-mesh, which is shifted off Γ, lacks the crystal's symmetry. For 107 bulk crystals with that warning, the HSE06 gaps were within 0.1 eV of VASP's. Its effect on the slabs is untested.", "warnings": ["Nothing tests how far the two crystals would react in time, or whether this interface could be grown. Other faces, endings or oxygen contents can give very different values."], "caution": "Some of these results are doubtful; see the notes after them.", "substrate": {"formula": "InP", "space_group": "F-43m", "lattice_lengths_A": [5.886, 5.886, 5.886], "face": "(100)", "cells_in_the_ending": 2, "outer_planes_before_relaxing": "In, P₂ at 1.5 Å, In₂ at 2.9 Å", "on_the_relaxed_bare_face": "each element's outermost atom lies at a depth of 0.0 Å for In and 0.3 Å for P", "hse06_gap_eV": 1.38, "r2scan_rvv10_gap_without_spin_orbit_coupling_eV": 1.06, "spin_orbit_coupling_included": true, "bare_ionisation_energy_eV": 5.14, "bare_electron_affinity_eV": 3.76}, "film": {"formula": "SrS", "space_group": "Fm-3m", "lattice_lengths_A": [6.025, 6.025, 6.025], "face": "(100)", "cells_in_the_ending": 1, "outer_planes_before_relaxing": "SrS, SrS at 3.0 Å", "on_the_relaxed_bare_face": "each element's outermost atom lies at a depth of 0.0 Å for S and 0.0 Å for Sr", "note": "The lattice lengths are the unstrained crystal's, and the bare levels the strained film's.", "hse06_gap_eV": 3.42, "r2scan_rvv10_gap_without_spin_orbit_coupling_eV": 2.86, "spin_orbit_coupling_included": true, "bare_ionisation_energy_eV": 4.99, "bare_electron_affinity_eV": 1.57}, "fit": "2 cells of SrS(100) on 2 of InP(100), with [010] along [001], in 34.6 Å² and 56 atoms; the film is strained by −2.3% and −2.3% in the plane and +0.9% along its normal", "values": {"valence_offset_eV": -1.23, "conduction_offset_eV": 0.8, "work_of_separation_J_per_m2": 0.77, "shortest_distance_across_A": 2.69, "interface_dipole_eV": -1.38, "alignment": "straddling (type I), with the lower conduction edge in InP and the higher valence edge in InP"}, "standard_errors": {}, "definitions": {"valence_offset_eV": "The film's valence edge less the substrate's.", "conduction_offset_eV": "The film's conduction edge less the substrate's.", "work_of_separation_J_per_m2": "The energy to part the interface into two relaxed slabs, with the film still strained.", "shortest_distance_across_A": "The shortest distance between an atom of the substrate and one of the film.", "interface_dipole_eV": "How far joining raises the film's levels against the substrate's, from where a common vacuum level puts them."}, "search": ["the learned potential PET-MAD, with D3's dispersion, relaxed 32 placings of 2 pairs of endings, and has a work of separation of 0.79 J/m² for this one", "InP(100) is made neutral by a partly filled outer plane, and ends, before relaxing and in 2 cells of its face, in In, P₂ at 1.5 Å, In₂ at 2.9 Å", "SrS ends, before relaxing and in one cell of its face, in SrS, SrS at 3.0 Å"], "other_endings": ["in the same DFT with InP ending in P, In₂ at 1.5 Å, P₂ at 2.9 Å, which ranks 0.43 J/m² behind: valence offset −1.57 eV, conduction offset +0.46 eV, dipole −3.16 eV and work of separation 0.68 J/m², with a bare ionisation energy of 6.57 eV for InP and S–P nearest across (its joined cell's furthest atom, of In, moved 0.93 Å; less sure, for states deep in a bare slab's gap and the start of a reaction or of mixing)"], "bonding": "shortest distance across 2.69 Å (S–In, the film's atom first); contacts within 1.17 times their covalent radii and 0.7 Å of both atoms' shortest: S–In 2.9 per nm² at 2.69 Å, Sr–P 5.8 per nm² at 3.15 Å", "structure": {"cell_A": [[4.162, 4.162, 0.0], [-4.162, 4.162, 0.0], [0.0, 0.0, 53.76]], "symbols": "In P P In In P P In In P P In In P P In In P P In In P P In In P P In In P P In Sr S Sr S Sr S Sr S Sr S Sr S Sr S Sr S Sr S Sr S Sr S Sr S", "substrate_atoms": 32, "positions_from_the_learned_potential_A": [[-0.0, 0.0, 7.28], [0.0, 5.95, 7.48], [0.0, 2.39, 7.49], [-2.08, 6.24, 9.04], [2.08, 6.24, 9.04], [-2.09, 4.16, 10.53], [2.09, 4.16, 10.53], [-0.0, 0.0, 11.99], [0.0, 4.16, 11.99], [-0.0, 6.24, 13.46], [0.0, 2.08, 13.46], [2.08, 2.08, 14.93], [-2.08, 2.08, 14.93], [-2.08, 4.16, 16.41], [2.08, 4.16, 16.41], [-0.0, 0.0, 17.88], [0.0, 4.16, 17.88], [-0.0, 6.24, 19.35], [0.0, 2.08, 19.35], [2.08, 2.08, 20.82], [-2.08, 2.08, 20.82], [-2.08, 4.16, 22.29], [2.08, 4.16, 22.29], [-0.0, 0.0, 23.76], [0.0, 4.16, 23.76], [0.0, 6.23, 25.21], [-0.0, 2.09, 25.24], [-2.05, 6.21, 26.71], [2.05, 6.21, 26.71], [-2.35, 4.15, 28.23], [2.36, 4.15, 28.23], [0.0, 3.88, 28.78], [0.0, 2.6, 46.44], [2.08, 4.68, 46.48], [-2.08, 4.68, 43.47], [0.0, 2.6, 43.45], [-0.0, 2.59, 40.43], [-2.08, 4.67, 40.43], [-2.08, 4.67, 37.39], [-0.0, 2.59, 37.39], [-0.0, 2.63, 34.35], [-2.12, 4.68, 34.36], [-2.2, 4.67, 31.33], [-0.0, 2.71, 31.2], [0.0, 6.76, 46.44], [-2.08, 4.68, 46.48], [2.08, 4.68, 43.47], [0.0, 6.76, 43.45], [-0.0, 6.75, 40.43], [2.08, 4.67, 40.43], [2.08, 4.67, 37.39], [-0.0, 6.75, 37.39], [-0.0, 6.72, 34.35], [2.11, 4.68, 34.36], [2.2, 4.67, 31.33], [-0.0, 6.63, 31.43]], "relaxed_positions_A": [[-0.0, 0.0, 7.28], [0.0, 5.95, 7.48], [0.0, 2.39, 7.49], [-2.08, 6.24, 9.04], [2.08, 6.24, 9.04], [-2.09, 4.16, 10.53], [2.09, 4.16, 10.53], [0.0, 0.0, 11.99], [0.0, 4.16, 11.99], [0.0, 6.24, 13.46], [0.0, 2.08, 13.46], [2.08, 2.08, 14.93], [-2.08, 2.08, 14.93], [-2.08, 4.16, 16.41], [2.08, 4.16, 16.41], [0.0, 0.0, 17.88], [0.0, 4.16, 17.88], [0.0, 6.24, 19.35], [0.0, 2.08, 19.35], [2.08, 2.08, 20.82], [-2.08, 2.08, 20.82], [-2.08, 4.16, 22.29], [2.08, 4.16, 22.29], [0.0, 0.0, 23.76], [0.0, 4.16, 23.76], [0.0, 6.23, 25.21], [-0.0, 2.09, 25.24], [-2.05, 6.21, 26.71], [2.05, 6.21, 26.71], [-2.35, 4.15, 28.23], [2.36, 4.15, 28.23], [0.0, 3.88, 28.78], [0.0, 2.6, 46.44], [2.08, 4.68, 46.48], [-2.08, 4.68, 43.47], [0.0, 2.6, 43.45], [-0.0, 2.59, 40.43], [-2.08, 4.67, 40.43], [-2.08, 4.67, 37.39], [-0.0, 2.59, 37.39], [-0.0, 2.63, 34.35], [-2.12, 4.68, 34.36], [-2.2, 4.67, 31.33], [-0.0, 2.71, 31.2], [0.0, 6.76, 46.44], [-2.08, 4.68, 46.48], [2.08, 4.68, 43.47], [0.0, 6.76, 43.45], [-0.0, 6.75, 40.43], [2.08, 4.67, 40.43], [2.08, 4.67, 37.39], [-0.0, 6.75, 37.39], [-0.0, 6.72, 34.35], [2.11, 4.68, 34.36], [2.2, 4.67, 31.33], [-0.0, 6.63, 31.43]], "largest_force_eV_per_A": 0.074}, "notes_on_the_results": {"warnings": ["InP's bare levels, and so the dipole, are those of its partly filled plane, and may be far from a real surface's. So may the line-up, where the crystals hardly bond."]}, "run_times": ["structure search with the learned potential PET-MAD and D3 (56 atoms): 166 s on 16 vCPUs (AMD EPYC).", "r²SCAN+rVV10 potentials and edges of a bulk crystal in our DFT code, 2 runs (2 atoms): 4 to 13 s each on 16 vCPUs (AMD EPYC, Intel Xeon).", "HSE06 band edges of a bulk crystal in our DFT code, 2 runs (2 atoms): 4 to 19 s each on 16 vCPUs (AMD EPYC, Intel Xeon).", "r²SCAN+rVV10 relaxation of a slab in our DFT code, 5 runs (24 to 56 atoms): 16 to 103 s each on 16 vCPUs (AMD EPYC).", "r²SCAN+rVV10 single point of a slab in our DFT code, 5 runs (24 to 56 atoms): 7 to 43 s each on 16 vCPUs (AMD EPYC)."]}